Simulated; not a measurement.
{"title": "Diffusion of Be through NbB₂, as an interstitial", "series": ["Be in conducting borides, oxides and phosphides, between the sites", "Guests in NbB₂, between the sites"], "method": "Plane-wave PAW DFT in our DFT code, in a neutral periodic cell of the ideal crystal, of fixed size, at 0 K, with no zero-point energy or spin–orbit coupling. The learned potential PET-OMat-S 1.0 proposed starting structures, and gives none of the values. r²SCAN relaxed them with quicker settings: a 2×2×2 k-mesh, a smearing of 0.2 eV, coarser grids, larger cores for a host's late metals, and plane waves that fade out around 390 eV. r²SCAN's energies are single points at those structures, on a 6×6×5 mesh (interpolated from a coarser one) with that cutoff at 390 eV and a search for lower electronic and magnetic states, and are extrapolated from a smearing of 0.1 eV to none. PBEsol, RPBE and optB86b-vdW gave single points on the coarse mesh, with spin only where r²SCAN has moments and with those structures stretched to each one's own lattice, and take r²SCAN's correction for the mesh.", "search": "The potential found 21 forms and tried 88 paths between them. r²SCAN then made 25 relaxations, screened the saddles that could matter by single points, and made 10 climbing-image elastic bands, from bent starts. No saddle's vibrations were calculated. The search lets the guest push out a host atom that stays near, but adds no other defect to the ideal crystal. This is diffusion through the perfect lattice, while in a real film grain boundaries are often much faster.", "definitions": "The migration barrier is the highest saddle of the lowest path found on which the guest can travel without end, over the defect's lowest form. The highest saddle over the guest's own element is the solution energy plus the barrier. The guest comes from hexagonal close-packed Be. A relaxation volume is by how much the defect would swell the crystal at a fixed shape (which the bulk modulus also assumes), and directions are on the conventional cell's three axes.", "known_errors": "Interstitials' barriers in compounds haven't been checked against measurements. In tests, a final mesh 1.6 times as dense moved 9 barriers by 0.01 eV on average (0.4% of their size, and 0.03 eV at most), and 21 vacancies' formation energies by 0.03 eV on average (1.4% of their size, and 0.13 eV at most). Cells of twice the size moved 14 barriers by 0.09 eV on average (3.0% of their size, and 0.39 eV at most), and 12 vacancies' formation energies by 0.07 eV on average (2.3% of their size, and 0.29 eV at most). VASP in our DFT code's place moved 7 barriers by 0.01 eV on average (0.3% of their size, and 0.02 eV at most), and 4 vacancies' formation energies by 0.01 eV on average (0.3% of their size, and 0.02 eV at most). The search can miss a lower path or form. Of 53 routes that a test searched again, twice as hard and with other potentials, 4 ended with a saddle or a resting form over 0.1 eV lower, and 2 with one that much higher, by up to 23% of the barrier. ", "host": {"name": "NbB₂", "structure": "AlB₂ type", "space_group": "P6/mmm (191)", "r²SCAN lattice constants, Å": [3.102, 3.102, 3.324], "r²SCAN bulk modulus, GPa": 297, "supercell": "192 sites, at least 12.41 Å from their images", "formation energy, eV per atom": {"r²SCAN": -0.75, "PBEsol": -0.79, "RPBE": -0.71, "optB86b-vdW": -0.74}, "r²SCAN mean Bader charges, e": {"Nb": 1.42, "B": -0.71}}, "values": {"migration barrier, eV": {"r²SCAN": 1.63, "PBEsol": 1.39, "RPBE": 1.55, "optB86b-vdW": 1.5}, "solution energy, eV": {"r²SCAN": 5.02, "PBEsol": 5.19, "RPBE": 4.85, "optB86b-vdW": 4.92}, "highest saddle over the guest's own element, eV": {"r²SCAN": 6.65, "PBEsol": 6.57, "RPBE": 6.4, "optB86b-vdW": 6.43}, "directions": "That barrier is for travel within the (0 0 1) plane or any equivalent.", "migration barrier in all three dimensions, eV": {"r²SCAN": 1.71, "PBEsol": 1.58, "RPBE": 1.64, "optB86b-vdW": 1.61}, "with the guest never resting on a host atom's site": {"lowest such form over the lowest of all, eV": {"r²SCAN": 0.82, "PBEsol": 0.74, "RPBE": 0.8, "optB86b-vdW": 0.78}, "migration barrier from that form, eV": {"r²SCAN": 0.8, "PBEsol": 0.65, "RPBE": 0.75, "optB86b-vdW": 0.72}}, "agreement": "r²SCAN, PBEsol, RPBE and optB86b-vdW put the migration barrier from 1.39 to 1.63 eV, a spread of 15% of r²SCAN's value."}, "rates": {"about": "Each is log₁₀ of a rate in s⁻¹, as ν exp(−E/kT) with that functional's energy. ν is 11 THz, the frequency in a sine-shaped well of the limiting hop's r²SCAN height, length and mass. That leaves out the entropy and the number of equivalent hops, which can add two or more decades, and an error of 0.1 eV is 0.75 decades at 400 °C.", "one interstitial's passages over the highest saddle": {"100 °C": {"r²SCAN": -8.9, "PBEsol": -5.7, "RPBE": -7.9, "optB86b-vdW": -7.2}, "400 °C": {"r²SCAN": 0.9, "PBEsol": 2.7, "RPBE": 1.5, "optB86b-vdW": 1.8}, "800 °C": {"r²SCAN": 5.4, "PBEsol": 6.5, "RPBE": 5.8, "optB86b-vdW": 6.0}}}, "the lowest form, in r²SCAN": {"form": "The guest is on a site of B, 0.12 Å from its centre. Empty or shared site: B (1.7 Å from the guest). An atom of B (1.9 Å from the guest) lies off the sites, 1.53 Å from an atom of B. An atom of B (1.9 Å from the guest) lies off the sites, 1.53 Å from an atom of B.", "guest's nearest atoms' distances, Å": {"B": [1.89, 1.89, 1.9, 1.9]}, "guest's moment, μB": 0.0, "relaxation volume, Å³": 12.9, "atoms around the guest (x y z from it, Å)": "B 1.60 1.02 0.00; B -1.60 1.02 0.00; B 0.00 -1.74 -0.77; B 0.00 -1.74 0.77; Nb 0.00 1.92 1.67; Nb 0.00 1.92 -1.67; Nb 1.62 -0.74 1.83; Nb -1.62 -0.74 1.83; Nb -1.62 -0.74 -1.83; Nb 1.62 -0.74 -1.83; B 1.43 -2.52 0.00; B -1.43 -2.52 0.00; B 3.10 0.11 0.00; B -3.10 0.11 0.00; B 1.56 2.80 0.00; B -1.56 2.80 0.00; B 0.00 0.14 3.35; B 0.00 0.14 -3.35; B 3.05 -1.67 0.00; B -3.05 -1.67 0.00"}, "the highest saddle, in r²SCAN": {"on a hop in which": "the guest moves 1.1 Å", "guest's nearest atoms' distances, Å": {"B": [1.71, 1.87, 1.97], "Nb": [2.04, 2.09, 2.22]}, "guest's Bader charge, e": 1.41, "guest's Bader volume, Å³": 1.9, "guest's moment, μB": 0.0, "relaxation volume, Å³": 10.9, "atoms around the guest (x y z from it, Å)": "B -0.20 -0.28 1.68; B -0.19 -0.20 -1.85; B 1.30 0.63 1.33; Nb -0.26 1.98 -0.41; Nb 1.56 -1.35 -0.33; Nb -1.84 -1.21 -0.29; B -1.69 0.67 1.36; B 1.36 0.69 -1.91; B -0.18 -2.05 1.43; B -1.76 0.71 -1.96; B -0.18 -2.05 -1.96; B 1.34 2.46 1.40; B 2.89 -0.24 1.41; Nb 2.89 1.57 -0.26; B -1.73 2.46 1.41; B 1.37 2.49 -1.97"}, "path": {"about": "Energies here are r²SCAN's with the quicker settings, over form A, which is the lowest with the final ones. These hops can be repeated without end, and each round advances the guest by 1.55 Å along [1 0 0] on average.", "forms": {"A": {"energy, eV": 0.0, "form": "The guest is on a site of B, 0.12 Å from its centre. Empty or shared site: B (1.7 Å from the guest). An atom of B (1.9 Å from the guest) lies off the sites, 1.53 Å from an atom of B. An atom of B (1.9 Å from the guest) lies off the sites, 1.53 Å from an atom of B."}, "B": {"energy, eV": 1.32, "form": "The guest lies off the sites, 1.55 Å from the nearest."}, "C": {"energy, eV": 1.46, "form": "The guest lies off the sites, 1.01 Å from the nearest."}}, "hops": [{"from": "B", "to": "C", "in which": "the guest moves 1.1 Å", "top, eV": 1.62}, {"from": "C", "to": "B", "in which": "the guest moves 1.1 Å", "top, eV": 1.62}]}, "notes_on_the_results": {"doubts": ["In r²SCAN this ideal crystal would gain by forming vacancies at any chemical potentials, so a real one probably differs from it, and nothing is given for an equilibrium."]}, "run_times": ["r²SCAN relaxation of the perfect supercell, in our DFT code (192 atoms): 84 s on 16 vCPUs (AMD EPYC).", "r²SCAN single points at the full cutoff, on the fine mesh with a search for lower electronic states, and on the coarse mesh, in our DFT code (192 atoms): 821 s on 16 vCPUs (AMD EPYC).", "single points in PBEsol, RPBE, optB86b-vdW, in our DFT code (192 atoms): 158 s on 8 vCPUs (AMD EPYC).", "relaxations of a reference crystal or molecule in each functional, in our DFT code, 8 runs (1 to 36 atoms): 5 to 49 s each on 8 vCPUs (AMD EPYC).", "a search for forms and paths with the learned potential PET-OMat-S 1.0, which only proposes structures (193 atoms): 2,342 s on 8 vCPUs (Intel Xeon).", "a stretch of the search for the lowest path, which is many r²SCAN relaxations and elastic bands, in our DFT code (193 atoms): 508 s on one H100.", "r²SCAN single points at the full cutoff, on the fine mesh with a search for lower electronic states, and on the coarse mesh, in our DFT code, 4 runs (193 atoms): 31 to 32 s each on one H100.", "single points in PBEsol, RPBE, optB86b-vdW, in our DFT code (193 atoms): 24 s on one H100."]}